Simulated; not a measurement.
{"material": "amorphous Si₉₀Sc₁₀ oxide", "family": "silicate, aluminate and oxynitride glasses", "design": {"Al": 0, "Mg": 0, "Sr": 0, "La": 0, "Y": 0, "Sc": 10, "Ta": 0, "Ti": 0, "nitrogen": 0}, "nominal_atomic_percent": {"Si": 30.51, "Sc": 3.39, "O": 66.1}, "method": "One small cell of this glass, which a learned potential quenched from the melt. r²SCAN in the DFT code relaxed the atoms without spin, in a cell whose volume the potential had set, and HSE06 was run on the result. A gap lies between a cell's highest filled and lowest empty levels at Γ, so tail and defect states count. The formation energy is from the elements' crystals and O₂ and N₂ molecules, with no correction. The quench is many orders of magnitude faster than any real melt's, and the glass has no hydrogen or pores, so a deposited film may be denser or lighter. This composition may crystallise or unmix when it is really melted.", "check_against_measurements": "None of these values has been checked against measurements.", "atoms_in_the_cell": {"O": 54, "Sc": 4, "Si": 24}, "shows_crystalline_order": false, "formation_energy_ev_per_atom": -2.972, "r2scan_gap_ev": 4.811, "hse06_gap_ev": 6.131, "relaxation": {"converged": true, "steps": 6, "energy_change_ev": -0.075, "largest_force_left_ev_per_angstrom": 0.048}, "structure_from_the_learned_potential": {"cubic_cell_side_angstrom": 10.696, "positions_angstrom": {"O": [[7.995, 5.985, 5.795], [9.231, 9.976, 9.69], [9.812, 3.416, 6.728], [6.16, 2.659, 3.735], [3.909, 0.053, 8.498], [0.549, 7.659, 9.201], [6.297, 6.879, 4.04], [2.324, 8.167, 7.326], [2.728, 0.859, 4.161], [4.434, 0.155, 2.171], [8.103, 8.517, 5.021], [10.509, 8.894, 1.436], [0.753, 5.258, 10.106], [6.701, 10.172, 1.098], [6.791, 6.091, 8.72], [2.095, 7.348, 1.468], [10.61, 4.963, 4.632], [8.365, 7.337, 10.402], [0.946, 2.597, 4.989], [4.059, 5.927, 0.301], [10.29, 7.266, 5.872], [3.603, 3.168, 4.732], [1.183, 10.053, 8.745], [0.972, 3.175, 0.713], [5.052, 3.205, 0.575], [7.78, 2.394, 1.851], [6.258, 0.358, 7.339], [8.044, 7.88, 2.382], [0.363, 0.897, 10.531], [0.515, 7.343, 3.443], [10.04, 1.176, 8.06], [4.86, 2.5, 8.082], [6.043, 9.298, 3.438], [2.558, 2.028, 9.525], [2.346, 1.218, 1.477], [3.984, 6.207, 7.347], [1.366, 5.691, 7.642], [3.064, 8.107, 9.836], [7.686, 4.773, 3.405], [5.689, 8.775, 8.896], [9.774, 3.322, 9.48], [6.153, 0.876, 9.644], [2.066, 9.549, 2.733], [2.688, 1.743, 6.78], [9.018, 2.804, 4.284], [6.422, 5.432, 0.967], [7.69, 2.586, 8.067], [4.632, 8.333, 1.285], [9.478, 5.855, 8.497], [9.501, 4.696, 1.088], [4.546, 4.596, 2.718], [5.702, 4.657, 5.171], [8.347, 7.915, 7.607], [2.077, 6.428, 5.318]], "Sc": [[8.693, 9.122, 0.655], [6.18, 1.609, 0.984], [8.151, 6.022, 1.415], [5.051, 6.858, 8.841]], "Si": [[6.927, 5.557, 4.678], [8.201, 6.831, 8.845], [3.434, 7.433, 0.622], [9.346, 2.647, 8.081], [10.521, 4.082, 0.032], [5.005, 4.725, 1.13], [10.496, 0.125, 9.234], [0.342, 6.104, 8.823], [1.811, 8.583, 8.801], [5.486, 10.3, 8.604], [6.325, 1.772, 8.192], [8.699, 7.446, 6.105], [4.934, 3.739, 4.057], [7.739, 3.085, 3.293], [10.268, 3.453, 5.163], [2.474, 2.093, 5.195], [0.53, 6.467, 4.79], [5.457, 9.576, 1.953], [3.449, 1.616, 8.215], [7.183, 8.2, 3.722], [1.051, 8.335, 2.266], [2.835, 0.268, 2.665], [1.621, 1.818, 0.176], [2.509, 6.59, 6.877]]}}, "structure_relaxed_by_dft": {"cubic_cell_side_angstrom": 10.696, "positions_angstrom": {"O": [[7.998, 5.996, 5.787], [9.231, 9.989, 9.712], [9.814, 3.4, 6.718], [6.148, 2.656, 3.706], [3.942, 0.065, 8.49], [0.534, 7.657, 9.191], [6.3, 6.865, 4.016], [2.345, 8.161, 7.337], [2.712, 0.872, 4.144], [4.426, 0.134, 2.191], [8.094, 8.513, 5.013], [10.513, 8.873, 1.419], [0.752, 5.274, 10.098], [6.672, 10.16, 1.104], [6.775, 6.087, 8.696], [2.073, 7.325, 1.469], [10.603, 4.978, 4.656], [8.357, 7.331, 10.391], [0.955, 2.615, 4.988], [4.065, 5.93, 0.309], [10.284, 7.28, 5.888], [3.609, 3.175, 4.744], [1.181, 10.043, 8.747], [0.996, 3.197, 0.712], [5.044, 3.216, 0.628], [7.773, 2.357, 1.851], [6.294, 0.347, 7.372], [8.038, 7.898, 2.379], [0.371, 0.917, 10.516], [0.49, 7.353, 3.456], [10.034, 1.156, 8.054], [4.889, 2.5, 8.054], [6.029, 9.291, 3.455], [2.58, 2.046, 9.503], [2.362, 1.217, 1.45], [3.989, 6.18, 7.339], [1.359, 5.706, 7.627], [3.062, 8.08, 9.838], [7.669, 4.757, 3.399], [5.681, 8.771, 8.928], [9.814, 3.314, 9.466], [6.151, 0.899, 9.661], [2.045, 9.547, 2.715], [2.703, 1.736, 6.769], [9.025, 2.802, 4.268], [6.43, 5.437, 0.979], [7.704, 2.589, 8.074], [4.598, 8.333, 1.306], [9.462, 5.845, 8.495], [9.481, 4.682, 1.055], [4.56, 4.627, 2.746], [5.714, 4.649, 5.197], [8.329, 7.926, 7.608], [2.081, 6.453, 5.315]], "Sc": [[8.699, 9.115, 0.657], [6.147, 1.611, 1.018], [8.157, 6.038, 1.412], [5.039, 6.858, 8.829]], "Si": [[6.93, 5.553, 4.672], [8.192, 6.825, 8.832], [3.414, 7.425, 0.632], [9.365, 2.634, 8.077], [10.537, 4.094, 0.024], [5.011, 4.745, 1.162], [10.502, 0.119, 9.232], [0.332, 6.104, 8.807], [1.804, 8.566, 8.8], [5.509, 10.297, 8.624], [6.348, 1.77, 8.204], [8.691, 7.46, 6.106], [4.944, 3.75, 4.073], [7.736, 3.078, 3.284], [10.267, 3.459, 5.155], [2.477, 2.098, 5.189], [0.528, 6.484, 4.814], [5.447, 9.561, 1.972], [3.475, 1.619, 8.202], [7.176, 8.193, 3.715], [1.039, 8.319, 2.266], [2.822, 0.261, 2.651], [1.638, 1.839, 0.152], [2.519, 6.59, 6.875]]}}, "run_times": ["a learned potential's quench at 7 K/ps in LAMMPS, 4 melts to a run, 4 runs (399 to 401 atoms): 4,799 to 5,319 s each on 4 vCPUs (AMD EPYC).", "a learned potential's quench of 6 small cells in LAMMPS (80 atoms): 311 s on 4 vCPUs (AMD EPYC).", "r²SCAN relaxation, 6 runs (80 to 82 atoms): 26 to 170 s each on 16 vCPUs (Intel Xeon).", "r²SCAN single point, 6 runs (80 to 82 atoms): 6 to 13 s each on 16 vCPUs (Intel Xeon).", "HSE06 single point, 6 runs (80 to 82 atoms): 20 to 34 s each on 16 vCPUs (Intel Xeon)."]}